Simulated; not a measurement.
{"series": "Adsorption of the dimethylaminosilanes on α-cristobalite SiO₂(101) with 4.9 Si–CH₃ per nm²", "what_changes": "the number of amino groups", "about": "These values are gathered from the members' own records, and the series may have further members that aren't given here. A pair of members is compared in the methods that have both. The methods disagree on it if two put it in opposite orders, each by more than any stated margin, and it's otherwise too close to tell if one is within that margin. Signs are counted likewise. A percentage is null where the mean size is within the margin. Agreement between methods doesn't show that they're right.", "quantities": [{"quantity": "adsorption energy, in eV", "methods_and_checks": ["Plane-wave PAW DFT, with one adsorbate in a periodic slab's cell. A learned potential proposed the poses, r²SCAN+rVV10 relaxed the best, and the other functionals took its lowest structure, which they relaxed again on metals and left as it was elsewhere, so another form may be lower in them. Each value is for the lowest structure found in which the adsorbate stays whole, counted from the clean slab and the free adsorbate, and is negative for binding. A member that reacted in every start, or in effect in its lowest structure, is missing. Reactions weren't searched for and no barrier was calculated, so a member with no remark on a lower product may be only metastable too. Members can also differ in their cell, as each one's coverage shows, and unlike surfaces in their slab's thickness and in how fully they're ended."], "members": [{"member": "SiH4", "note": "0.6 per nm²; no bond to the surface; its class is unchecked against measurements", "r²SCAN+rVV10": -0.16, "rev-vdW-DF2": -0.15, "RPBE-D3": -0.19, "HSE06-D3": -0.22, "ωB97M-V": -0.2}, {"member": "SiH3(NMe2)", "note": "0.6 per nm²; no bond to the surface; its class is unchecked against measurements", "r²SCAN+rVV10": -0.34, "rev-vdW-DF2": -0.32, "RPBE-D3": -0.38, "HSE06-D3": -0.39, "ωB97M-V": -0.38}, {"member": "SiH(NMe2)3", "note": "0.6 per nm²; no bond to the surface; its class is unchecked against measurements", "r²SCAN+rVV10": -0.6, "rev-vdW-DF2": -0.55, "RPBE-D3": -0.63, "HSE06-D3": -0.68, "ωB97M-V": -0.69}], "agreement": {"margin": 0.05, "all methods": {"on_each_member's_sign": {"agree": 3, "disagree": 0}, "on_each_pair's_order": {"agree": 3, "disagree": 0}}, "rev-vdW-DF2 against r²SCAN+rVV10": {"on_each_member's_sign": {"agree": 3, "disagree": 0}, "on_each_pair's_order": {"agree": 3, "disagree": 0}, "mean_difference": 0.0267, "mean_absolute_difference_as_percent_of_the_mean_size": 7.3, "mean_absolute_difference_in_changes_between_members_as_percent_of_their_mean_size": 9.1}, "RPBE-D3 against r²SCAN+rVV10": {"on_each_member's_sign": {"agree": 3, "disagree": 0}, "on_each_pair's_order": {"agree": 3, "disagree": 0}, "mean_difference": -0.0333, "mean_absolute_difference_as_percent_of_the_mean_size": 9.1, "mean_absolute_difference_in_changes_between_members_as_percent_of_their_mean_size": 2.3}, "HSE06-D3 against r²SCAN+rVV10": {"on_each_member's_sign": {"agree": 3, "disagree": 0}, "on_each_pair's_order": {"agree": 3, "disagree": 0}, "mean_difference": -0.0633, "mean_absolute_difference_as_percent_of_the_mean_size": 17.3, "mean_absolute_difference_in_changes_between_members_as_percent_of_their_mean_size": 6.8}, "ωB97M-V against r²SCAN+rVV10": {"on_each_member's_sign": {"agree": 3, "disagree": 0}, "on_each_pair's_order": {"agree": 3, "disagree": 0}, "mean_difference": -0.0567, "mean_absolute_difference_as_percent_of_the_mean_size": 15.5, "mean_absolute_difference_in_changes_between_members_as_percent_of_their_mean_size": 11.4}}}]}